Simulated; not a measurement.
{"formula": "BaLuF5", "space_group": "C2/c", "property": "Bader charges", "method": {"name": "r²SCAN, with Bader's analysis of the density", "program": "our DFT code", "known_error": "In our tests on over 100 crystals, our DFT code's and VASP's mean charges of an element differed by 0.01 e in the median, and by about 0.3 e at most, in perchlorates, where our DFT code's match a calculation with all the electrons."}, "notes": ["A Bader charge is not an oxidation state: in a salt it's usually smaller, and in an alloy it also counts how the atoms share the space.", "Our own script averages the atoms' charges, and gives any maximum of the density on a bond between two like atoms of a non-metal or metalloid to those atoms.", "The remaining notes are on the crystal's structure and ground state.", "r²SCAN puts Lu's filled 4f levels above fluorine's 2p band, so a fluoride's gap can be too narrow in r²SCAN. In our tests two Lu fluorides' gaps lay 1.2 to 1.3 eV under those with Y in place of Lu, against 0.2 to 0.3 in HSE06.", "The gap of a halide in r²SCAN is typically 25 to 35% too narrow, by our tests."], "values": {"mean_charges_e": {"Ba": 1.74, "Lu": 2.37, "F": -0.82}, "mean_basin_volumes_Å3": {"Ba": 22.7, "Lu": 11.2, "F": 13.6}}, "structure": {"cell": {"a": 4.401, "b": 15.986, "c": 5.796, "beta": 92.53}, "sites": [["Ba", "4e", 0, 0.1713, 0.25], ["Lu", "4e", 0, 0.4267, 0.25], ["F", "4e", 0, 0.8832, 0.25], ["F", "8f", 0.0114, 0.3179, 0.013], ["F", "8f", 0.2268, 0.4673, 0.5906]], "relaxed_in": "r²SCAN", "starting_structure": "a guess, made by putting other elements into another crystal's structure, and relaxing or resizing it with learned potentials"}, "ground_state": {"method": "r²SCAN", "program": "our DFT code", "energy_above_hull_meV_per_atom": 0, "magnetic_order": "none"}, "run_times": {"this_property": ["Our DFT code, r²SCAN single point with Bader charges (14 atoms, 216 k-points): 9 s on 16 vCPUs (Intel Xeon)."]}}